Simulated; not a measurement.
{"material": "Pm-3m LaMg(100) on P6₃/mmc BN(0001)", "family": "metals on semiconductors and insulators", "design": {"substrate": "BN", "film": "LaMg", "fit": 1}, "method": "One abrupt interface between two stoichiometric slabs in vacuum, at 0 K, with the film strained to the substrate. Each crystal was relaxed beforehand in r²SCAN+rVV10 in VASP. The learned potential PET-MAD ranked its faces and endings, and with D3 chose the arrangement, and but for a ferromagnet set the film's thinning and inner displacements and each slab's far face, which DFT holds as they are. r²SCAN+rVV10 in our DFT code (PAW, 480 eV, dipole correction) relaxed up to 6 Å on each side of the interface, and the same atoms of each slab alone, for up to three pairs of endings. The values are those of the pair with the highest work of separation less what its two cuts cost in the potential. Band edges are those of the unstrained bulk crystals in HSE06, plus any spin–orbit shift from r²SCAN in VASP, lined up by the atoms' potentials in each slab's middle, and followed to the interface along any field there.", "check_against_measurements": {"summary": "The barriers were compared with published measurements on 249 pairs, whatever face was measured and with a pair's two barriers related by its measured gap, and were 0.45 eV off for electrons and 0.53 for holes (root mean square), with the largest misses on wide gaps. Their differences between two substrates under one metal beat predicting none, though for electrons only narrowly without the gaps of over 5 eV, but those between two metals on one substrate didn't: they were 0.44 eV off against 0.38, though 70% of those measured at 0.2 eV or more had the right sign. The works were compared with those of 62 pairs, mostly from liquid drops on ceramics or glass and then raised by 28% (the median by which the solid metals' calculated surface energies exceed their liquids' measured surface tensions), and were 0.76 J/m² too high on average, most of all on nitrides, SiC and diamond, and their differences were worse than predicting none (1.04 against 0.54 J/m²). The dipole is unchecked. Where two metals' barriers were calculated to differ by 0.65 eV or more, the measured difference was typically a third of that, so a ranking of metals is the calculation's, and may not hold in real contacts. The 25 electron barriers that were calculated at 0.6 eV or less, with 1.5 eV or more for holes, were 0.5 eV too low on average. About a fifth of the library was added after this comparison: most of its magnets, ordered alloys and semimetals, every crystal of over 24 atoms, and those with Pr, Nd or a noble gas. Eleven electron barriers with those metals, seven of them Cr's, were then 0.77 eV off, or 0.43 without Cr on BN, which was 2.2 eV too low. Three more were stopped unfinished.", "properties": {"electron barrier": {"bar": "missed, with an error in a change of substrate of 0.63 eV, against a bar of 0.40 and 1.31 for predicting no change", "least_change_taken_as_resolved": "0.65 eV"}, "hole barrier": {"bar": "missed, with an error in a change of substrate of 0.80 eV, against a bar of 0.40 and 1.71 for predicting no change", "least_change_taken_as_resolved": "0.8 eV"}}, "failed": {"a barrier's change between two metals on one substrate": "an error of 0.44 eV, against a bar of 0.40 and 0.38 for predicting no change", "work of separation": "an error in a change of 1.04 J/m², against a bar of 0.45 and 0.54 for predicting no change"}}, "known_limit": "Against measurements of liquid metals on crystals with a gap, this method's works of separation did worse than predicting no change. They are those of ideal, clean faces, and can be many times the measured ones, above all on diamond, SiC and nitrides. Where a line on other endings gives only their values, their warnings weren't printed. Such an ending may have a field, charge in its bands, next to no gap or rearranged atoms, as about half of those in a test of junctions did.", "warnings": ["Nothing tests whether the two crystals would react, or whether this interface could be grown. Other faces, endings or oxygen contents can give very different values."], "substrate": {"formula": "BN", "space_group": "P6_3/mmc", "lattice_lengths_A": [2.502, 2.502, 6.471], "face": "(0001)", "cells_in_the_ending": 1, "outer_planes_before_relaxing": "BN, BN at 3.2 Å", "hse06_gap_eV": 5.52, "spin_orbit_coupling_included": false, "bare_ionisation_energy_eV": 6.64, "bare_electron_affinity_eV": 1.13}, "film": {"formula": "LaMg", "space_group": "Pm-3m", "lattice_lengths_A": [3.963, 3.963, 3.963], "face": "(100)", "cells_in_the_ending": 1, "outer_planes_before_relaxing": "La, Mg at 2.0 Å", "bare_work_function_eV": 2.54}, "fit": "5 cells of LaMg(100) on 15 of BN(0001), with [02-1] along [7-5-20], in 81.3 Å² and 210 atoms; the film is strained by +3.7% and −0.2% in the plane and −2.9% along its normal", "values": {"electron_barrier_eV": 1.16, "hole_barrier_eV": 4.36, "work_of_separation_J_per_m2": 0.49, "shortest_distance_across_A": 2.67, "interface_dipole_eV": 0.25}, "standard_errors": {}, "definitions": {"electron_barrier_eV": "The substrate's conduction edge less the Fermi level.", "hole_barrier_eV": "The Fermi level less the substrate's valence edge.", "work_of_separation_J_per_m2": "The energy to part the interface into two relaxed slabs, with the film still strained.", "shortest_distance_across_A": "The shortest distance between an atom of the substrate and one of the film.", "interface_dipole_eV": "How far joining raises the film's levels against the substrate's, from where a common vacuum level puts them."}, "search": ["the learned potential PET-MAD, with D3's dispersion, relaxed 32 placings of 2 pairs of endings, and has a work of separation of 0.29 J/m² for this one", "BN ends, before relaxing and in one cell of its face, in BN, BN at 3.2 Å", "LaMg ends, before relaxing and in one cell of its face, in La, Mg at 2.0 Å"], "other_endings": ["in the same DFT with LaMg ending in Mg, La at 2.0 Å, which ranks 0.25 J/m² behind: electron barrier 1.99 eV, hole barrier 3.53 eV, dipole +0.45 eV and work of separation 0.24 J/m²"], "bonding": "shortest distance across 2.67 Å (La–B, the film's atom first); contacts within 1.17 times their covalent radii and 0.7 Å of both atoms' shortest: La–B 14.8 per nm² at 2.67–3.36 Å, La–N 16.0 per nm² at 2.85–3.18 Å", "structure": {"cell_A": [[-2.502, 8.668, 0.0], [-8.758, -2.167, 0.0], [0.0, 0.0, 43.2]], "symbols": "B N B N B N B N B N B N B N B N B N B N B N B N B N B N B N B N B N B N B N B N B N B N B N B N B N B N B N B N B N B N B N B N B N B N B N B N B N B N B N B N B N B N B N B N B N B N B N B N B N B N B N B N B N B N B N B N B N B N B N B N B N B N B N B N B N B N B N B N B N B N B N B N B N B N B N B N B N B N B N B N B N B N B N B N B N B N B N B N B N B N Mg La Mg La Mg La Mg La Mg La Mg La Mg La Mg La Mg La Mg La Mg La Mg La Mg La Mg La Mg La", "substrate_atoms": 180, "positions_from_the_learned_potential_A": [[-7.49, 1.44, 6.87], [-6.24, 0.72, 6.87], [-6.27, 0.71, 10.2], [-7.52, 1.44, 10.2], [-7.51, 1.44, 13.56], [-6.26, 0.72, 13.56], [-6.26, 0.72, 16.8], [-7.51, 1.44, 16.8], [-7.49, 1.44, 20.15], [-6.24, 0.72, 20.16], [-6.23, 0.71, 23.4], [-7.48, 1.42, 23.38], [-8.74, 3.61, 6.87], [-7.49, 2.89, 6.87], [-7.52, 2.88, 10.2], [-8.77, 3.6, 10.2], [-8.76, 3.61, 13.56], [-7.51, 2.89, 13.56], [-7.51, 2.89, 16.8], [-8.76, 3.61, 16.8], [-8.74, 3.61, 20.14], [-7.49, 2.88, 20.15], [-7.48, 2.87, 23.37], [-8.73, 3.6, 23.36], [-9.99, 5.78, 6.87], [-8.74, 5.06, 6.87], [-8.77, 5.05, 10.2], [-10.02, 5.77, 10.2], [-10.01, 5.78, 13.56], [-8.76, 5.06, 13.56], [-8.76, 5.06, 16.8], [-10.01, 5.78, 16.8], [-10.0, 5.78, 20.14], [-8.74, 5.05, 20.15], [-8.74, 5.04, 23.34], [-9.99, 5.76, 23.34], [-4.99, 1.44, 6.87], [-3.74, 0.72, 6.87], [-3.76, 0.71, 10.2], [-5.01, 1.44, 10.2], [-5.0, 1.44, 13.56], [-3.75, 0.72, 13.56], [-3.75, 0.72, 16.8], [-5.0, 1.44, 16.8], [-4.99, 1.44, 20.15], [-3.74, 0.72, 20.16], [-3.73, 0.7, 23.39], [-4.98, 1.43, 23.46], [-6.24, 3.61, 6.87], [-4.99, 2.89, 6.87], [-5.01, 2.88, 10.2], [-6.27, 3.6, 10.2], [-6.26, 3.61, 13.56], [-5.0, 2.89, 13.56], [-5.0, 2.89, 16.8], [-6.26, 3.61, 16.8], [-6.24, 3.61, 20.14], [-4.99, 2.89, 20.15], [-4.98, 2.88, 23.38], [-6.23, 3.6, 23.36], [-7.49, 5.78, 6.87], [-6.24, 5.06, 6.87], [-6.27, 5.05, 10.2], [-7.52, 5.77, 10.2], [-7.51, 5.78, 13.56], [-6.26, 5.06, 13.56], [-6.26, 5.06, 16.8], [-7.51, 5.78, 16.8], [-7.49, 5.77, 20.14], [-6.24, 5.06, 20.14], [-6.23, 5.04, 23.33], [-7.48, 5.76, 23.33], [-6.24, -0.72, 6.87], [-7.49, 7.22, 6.87], [-7.52, 7.21, 10.2], [-6.27, -0.73, 10.2], [-6.26, -0.72, 13.56], [-7.51, 7.22, 13.56], [-7.51, 7.22, 16.8], [-6.26, -0.72, 16.8], [-6.24, -0.73, 20.15], [-7.49, 7.22, 20.14], [-7.48, 7.21, 23.33], [-6.23, -0.74, 23.37], [-2.49, 1.44, 6.87], [-1.23, 0.72, 6.87], [-1.26, 0.71, 10.2], [-2.51, 1.44, 10.2], [-2.5, 1.44, 13.56], [-1.25, 0.72, 13.56], [-1.25, 0.72, 16.8], [-2.5, 1.44, 16.8], [-2.49, 1.44, 20.14], [-1.24, 0.72, 20.15], [-1.23, 0.7, 23.39], [-2.47, 1.43, 23.37], [-3.74, 3.61, 6.87], [-2.49, 2.89, 6.87], [-2.51, 2.88, 10.2], [-3.76, 3.6, 10.2], [-3.75, 3.61, 13.56], [-2.5, 2.89, 13.56], [-2.5, 2.89, 16.8], [-3.75, 3.61, 16.8], [-3.74, 3.61, 20.14], [-2.49, 2.89, 20.15], [-2.48, 2.87, 23.38], [-3.72, 3.59, 23.33], [-4.99, 5.78, 6.87], [-3.74, 5.06, 6.87], [-3.76, 5.05, 10.2], [-5.01, 5.77, 10.2], [-5.0, 5.78, 13.56], [-3.75, 5.06, 13.56], [-3.75, 5.06, 16.8], [-5.0, 5.78, 16.8], [-4.99, 5.78, 20.13], [-3.74, 5.06, 20.14], [-3.73, 5.04, 23.31], [-4.97, 5.76, 23.32], [-3.74, -0.72, 6.87], [-4.99, 7.22, 6.87], [-5.01, 7.21, 10.2], [-3.76, -0.73, 10.2], [-3.75, -0.72, 13.56], [-5.0, 7.22, 13.56], [-5.0, 7.22, 16.8], [-3.75, -0.72, 16.8], [-3.74, -0.72, 20.14], [-4.99, 7.23, 20.14], [-4.98, 7.21, 23.33], [-3.73, -0.74, 23.33], [-8.74, -0.72, 6.87], [-7.49, -1.44, 6.87], [-7.52, -1.45, 10.2], [-8.77, -0.73, 10.2], [-8.76, -0.72, 13.56], [-7.51, -1.44, 13.56], [-7.51, -1.44, 16.8], [-8.76, -0.72, 16.8], [-8.74, -0.72, 20.15], [-7.49, -1.45, 20.15], [-7.49, -1.46, 23.37], [-8.74, -0.74, 23.43], [-1.23, 3.61, 6.87], [-8.74, 0.72, 6.87], [-8.77, 0.71, 10.2], [-1.26, 3.6, 10.2], [-1.25, 3.61, 13.56], [-8.76, 0.72, 13.56], [-8.76, 0.72, 16.8], [-1.25, 3.61, 16.8], [-1.24, 3.61, 20.15], [-8.74, 0.72, 20.15], [-8.73, 0.71, 23.42], [-1.23, 3.6, 23.45], [-2.49, 5.78, 6.87], [-9.99, 2.89, 6.87], [-10.02, 2.88, 10.2], [-2.51, 5.77, 10.2], [-2.5, 5.78, 13.56], [-10.01, 2.89, 13.56], [-10.01, 2.89, 16.8], [-2.5, 5.78, 16.8], [-2.48, 5.77, 20.14], [-9.99, 2.89, 20.15], [-9.99, 2.88, 23.37], [-2.48, 5.76, 23.32], [-3.74, 7.95, 6.87], [-2.49, 7.22, 6.87], [-2.51, 7.21, 10.2], [-3.76, 7.94, 10.2], [-3.75, 7.95, 13.56], [-2.5, 7.22, 13.56], [-2.5, 7.22, 16.8], [-3.75, 7.95, 16.8], [-3.74, 7.95, 20.14], [-2.49, 7.22, 20.14], [-2.48, 7.21, 23.33], [-3.73, 7.93, 23.38], [-1.79, 1.08, 36.33], [-4.67, 1.3, 34.42], [-1.79, 1.09, 32.49], [-4.67, 1.3, 30.59], [-1.79, 1.07, 28.66], [-4.67, 1.3, 26.85], [-7.54, 1.52, 36.33], [-1.67, 3.9, 34.42], [-7.55, 1.52, 32.49], [-1.67, 3.9, 30.59], [-7.55, 1.52, 28.67], [-1.66, 3.89, 26.83], [-10.29, 4.55, 36.33], [-4.42, 6.94, 34.42], [-10.3, 4.55, 32.49], [-4.42, 6.93, 30.6], [-10.31, 4.55, 28.65], [-4.43, 6.93, 26.83], [-7.29, 7.15, 36.33], [-7.67, -1.3, 34.42], [-7.3, 7.15, 32.49], [-7.67, -1.3, 30.6], [-7.29, 7.14, 28.66], [-7.68, -1.28, 26.85], [-4.54, 4.12, 36.33], [-7.42, 4.34, 34.42], [-4.54, 4.12, 32.49], [-7.43, 4.34, 30.61], [-4.55, 4.12, 28.65], [-7.44, 4.33, 26.83]], "relaxed_positions_A": [[-7.49, 1.44, 6.87], [-6.24, 0.72, 6.87], [-6.27, 0.71, 10.2], [-7.52, 1.44, 10.2], [-7.51, 1.44, 13.56], [-6.26, 0.72, 13.56], [-6.26, 0.72, 16.8], [-7.51, 1.44, 16.8], [-7.47, 1.44, 20.09], [-6.22, 0.72, 20.1], [-6.17, 0.74, 23.42], [-7.41, 1.46, 23.22], [-8.74, 3.61, 6.87], [-7.49, 2.89, 6.87], [-7.52, 2.88, 10.2], [-8.77, 3.6, 10.2], [-8.76, 3.61, 13.56], [-7.51, 2.89, 13.56], [-7.51, 2.89, 16.8], [-8.76, 3.61, 16.8], [-8.73, 3.61, 20.09], [-7.48, 2.88, 20.09], [-7.4, 2.9, 23.26], [-8.65, 3.63, 23.3], [-9.99, 5.78, 6.87], [-8.74, 5.06, 6.87], [-8.77, 5.05, 10.2], [-10.02, 5.77, 10.2], [-10.01, 5.78, 13.56], [-8.76, 5.06, 13.56], [-8.76, 5.06, 16.8], [-10.01, 5.78, 16.8], [-9.97, 5.77, 20.09], [-8.72, 5.05, 20.1], [-8.66, 5.08, 23.34], [-9.91, 5.8, 23.32], [-4.99, 1.44, 6.87], [-3.74, 0.72, 6.87], [-3.76, 0.71, 10.2], [-5.01, 1.44, 10.2], [-5.0, 1.44, 13.56], [-3.75, 0.72, 13.56], [-3.75, 0.72, 16.8], [-5.0, 1.44, 16.8], [-4.97, 1.44, 20.1], [-3.72, 0.72, 20.1], [-3.65, 0.73, 23.42], [-4.91, 1.45, 23.54], [-6.24, 3.61, 6.87], [-4.99, 2.89, 6.87], [-5.01, 2.88, 10.2], [-6.27, 3.6, 10.2], [-6.26, 3.61, 13.56], [-5.0, 2.89, 13.56], [-5.0, 2.89, 16.8], [-6.26, 3.61, 16.8], [-6.22, 3.61, 20.1], [-4.97, 2.88, 20.11], [-4.9, 2.91, 23.55], [-6.17, 3.62, 23.44], [-7.49, 5.78, 6.87], [-6.24, 5.06, 6.87], [-6.27, 5.05, 10.2], [-7.52, 5.77, 10.2], [-7.51, 5.78, 13.56], [-6.26, 5.06, 13.56], [-6.26, 5.06, 16.8], [-7.51, 5.78, 16.8], [-7.47, 5.77, 20.11], [-6.22, 5.05, 20.11], [-6.16, 5.07, 23.43], [-7.41, 5.78, 23.43], [-6.24, -0.72, 6.87], [-7.49, 7.22, 6.87], [-7.52, 7.21, 10.2], [-6.27, -0.73, 10.2], [-6.26, -0.72, 13.56], [-7.51, 7.22, 13.56], [-7.51, 7.22, 16.8], [-6.26, -0.72, 16.8], [-6.22, -0.73, 20.1], [-7.47, 7.22, 20.11], [-7.41, 7.24, 23.56], [-6.17, -0.71, 23.44], [-2.49, 1.44, 6.87], [-1.23, 0.72, 6.87], [-1.26, 0.71, 10.2], [-2.51, 1.44, 10.2], [-2.5, 1.44, 13.56], [-1.25, 0.72, 13.56], [-1.25, 0.72, 16.8], [-2.5, 1.44, 16.8], [-2.47, 1.44, 20.1], [-1.22, 0.71, 20.09], [-1.16, 0.74, 23.3], [-2.41, 1.45, 23.22], [-3.74, 3.61, 6.87], [-2.49, 2.89, 6.87], [-2.51, 2.88, 10.2], [-3.76, 3.6, 10.2], [-3.75, 3.61, 13.56], [-2.5, 2.89, 13.56], [-2.5, 2.89, 16.8], [-3.75, 3.61, 16.8], [-3.72, 3.6, 20.1], [-2.47, 2.88, 20.09], [-2.42, 2.89, 23.23], [-3.65, 3.62, 23.4], [-4.99, 5.78, 6.87], [-3.74, 5.06, 6.87], [-3.76, 5.05, 10.2], [-5.01, 5.77, 10.2], [-5.0, 5.78, 13.56], [-3.75, 5.06, 13.56], [-3.75, 5.06, 16.8], [-5.0, 5.78, 16.8], [-4.97, 5.77, 20.11], [-3.72, 5.05, 20.1], [-3.66, 5.08, 23.41], [-4.91, 5.8, 23.37], [-3.74, -0.72, 6.87], [-4.99, 7.22, 6.87], [-5.01, 7.21, 10.2], [-3.76, -0.73, 10.2], [-3.75, -0.72, 13.56], [-5.0, 7.22, 13.56], [-5.0, 7.22, 16.8], [-3.75, -0.72, 16.8], [-3.72, -0.73, 20.1], [-4.97, 7.22, 20.1], [-4.91, 7.24, 23.3], [-3.65, -0.71, 23.46], [-8.74, -0.72, 6.87], [-7.49, -1.44, 6.87], [-7.52, -1.45, 10.2], [-8.77, -0.73, 10.2], [-8.76, -0.72, 13.56], [-7.51, -1.44, 13.56], [-7.51, -1.44, 16.8], [-8.76, -0.72, 16.8], [-8.72, -0.73, 20.08], [-7.47, -1.45, 20.09], [-7.41, -1.42, 23.27], [-8.67, -0.7, 23.28], [-1.23, 3.61, 6.87], [-8.74, 0.72, 6.87], [-8.77, 0.71, 10.2], [-1.26, 3.6, 10.2], [-1.25, 3.61, 13.56], [-8.76, 0.72, 13.56], [-8.76, 0.72, 16.8], [-1.25, 3.61, 16.8], [-1.22, 3.6, 20.08], [-8.72, 0.71, 20.08], [-8.66, 0.74, 23.27], [-1.16, 3.62, 23.27], [-2.49, 5.78, 6.87], [-9.99, 2.89, 6.87], [-10.02, 2.88, 10.2], [-2.51, 5.77, 10.2], [-2.5, 5.78, 13.56], [-10.01, 2.89, 13.56], [-10.01, 2.89, 16.8], [-2.5, 5.78, 16.8], [-2.47, 5.77, 20.1], [-9.98, 2.88, 20.09], [-9.9, 2.91, 23.31], [-2.4, 5.78, 23.34], [-3.74, 7.95, 6.87], [-2.49, 7.22, 6.87], [-2.51, 7.21, 10.2], [-3.76, 7.94, 10.2], [-3.75, 7.95, 13.56], [-2.5, 7.22, 13.56], [-2.5, 7.22, 16.8], [-3.75, 7.95, 16.8], [-3.72, 7.94, 20.1], [-2.47, 7.22, 20.1], [-2.39, 7.24, 23.37], [-3.65, 7.96, 23.33], [-1.98, 1.03, 35.65], [-4.86, 1.25, 33.74], [-1.98, 1.03, 31.81], [-4.84, 1.24, 29.77], [-1.8, 1.09, 27.93], [-4.85, 1.21, 26.41], [-7.73, 1.46, 35.65], [-1.86, 3.85, 33.74], [-7.74, 1.46, 31.81], [-1.93, 3.88, 29.89], [-7.89, 1.44, 27.93], [-2.21, 4.0, 25.96], [-10.48, 4.49, 35.65], [-4.61, 6.88, 33.74], [-10.49, 4.5, 31.81], [-4.59, 6.93, 29.86], [-10.46, 4.55, 27.94], [-4.72, 6.99, 25.96], [-7.48, 7.09, 35.65], [-7.86, -1.35, 33.74], [-7.49, 7.1, 31.81], [-7.81, -1.35, 29.91], [-7.47, 6.93, 28.02], [-7.64, -1.41, 25.94], [-4.73, 4.06, 35.65], [-7.61, 4.28, 33.74], [-4.73, 4.07, 31.81], [-7.63, 4.23, 29.92], [-4.84, 4.2, 28.01], [-7.52, 4.24, 25.93]], "largest_force_eV_per_A": 0.2}, "run_times": ["structure search with the learned potential PET-MAD and D3 (210 atoms): 1,052 s on 16 vCPUs (AMD EPYC).", "r²SCAN+rVV10 potentials and edges of a bulk crystal in our DFT code (4 atoms): 3 s on 16 vCPUs (AMD EPYC).", "HSE06 band edges of a bulk crystal in our DFT code (4 atoms): 4 s on 16 vCPUs (AMD EPYC).", "r²SCAN+rVV10 relaxation of a slab in our DFT code, 3 runs (180 to 210 atoms): 70 to 951 s each on 16 vCPUs (AMD EPYC, Intel Xeon).", "r²SCAN+rVV10 single point of a slab in our DFT code, 3 runs (180 to 210 atoms): 108 to 263 s each on 16 vCPUs (AMD EPYC, Intel Xeon).", "r²SCAN+rVV10 relaxation of a slab in our DFT code, 2 runs (30 atoms): 75 to 98 s each on 16 vCPUs (AMD EPYC).", "r²SCAN+rVV10 single point of a slab in our DFT code, 2 runs (30 atoms): 77 to 103 s each on 16 vCPUs (AMD EPYC)."]}